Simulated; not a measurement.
{"series": "Thermal ALD from Rh(acac)3 and H2O", "what_changes": "the film or its face", "about": "These values are gathered from the members' own records, and the series may have further members that aren't given here. A pair of members is compared in the methods that have both. The methods disagree on it if two put it in opposite orders, each by more than any stated margin, and it's otherwise too close to tell if one is within that margin. Signs are counted likewise. A percentage is null where the mean size is within the margin. Agreement between methods doesn't show that they're right.", "quantities": [{"quantity": "the lowest temperature at which the film grows, limited or not, in K", "methods_and_checks": ["Our own mean-field simulations of thermal ALD on one face of the film, every 25 °C from 50 to 650 °C, with rate constants from plane-wave DFT: rev-vdW-DF2's structures and vibrations, and each functional's single points. Doses are 10 Pa of the precursor for 2 s and 100 Pa of each co-reactant for 10 s. optB88-vdW is close kin to rev-vdW-DF2, and RPBE has no dispersion, which can give a molecule a false barrier to landing. The model has only the film's own surface and buries free carbon only where a quantity says so, so it can miss the decomposition that ends a real window. It assumes that by-products never return, so that an uphill cycle can run, that a dose of Si or B limits itself, and that just one layer of a compound film can react in a cycle, and mixes freely. It also assumes that H and a co-reactant's own species don't crowd the precursor's, though in DFT's layers they do. Many windows rest on that, so a note gives rev-vdW-DF2's value with shared crowding where it differs. Each cycle has its own list of steps, whose choice can change a carbon-bearing precursor's growth hundreds of times, and decide whether there is any. A full layer can jam, since a step's products need their whole size in it, which can give a false lack of growth. Growth can be very sensitive to those sizes: making one residue 7% smaller cut one cycle's a hundredfold, and giving fragments that differ only in H their own sizes, in place of one, moved some onsets by over 200 K, in several functionals alike. Growth counts as the film's where it's near its composition, the precursor doesn't go on depositing with its residues, and no one foreign solid stays favoured, with over one atom a nm² of its foreign elements on the face, through all the doses (in unlimited growth, the precursor's) of the last cycle, or of most of the last ones where they swing. One usually is after some dose, so a real film may be impure. Growth doesn't count as self-limited where a longer dose of the precursor, or of a co-reactant with Al or Zn, was found to raise the deposit steeply, to several layers. All four functionals put every checked deposition from a halide, a carbonyl or RuO4 too far uphill, by about half of its enthalpy's mean size, so a lack of growth, or etching, may be false even where they agree. This model missed our pass mark against published processes (70% of each outcome right, and temperatures within 50 K, better than guessing their median and 75% in order). So did an earlier version, whose cases guided its changes. It ran at its own doses, on flat faces, and is fitted to no case, but wasn't built blind to any. Growth counted, self-limited or not, at any temperature that the paper tried, unless one foreign solid stayed favoured. The figures are rev-vdW-DF2's. Its new cases are too few for a pass. Of 6 processes that grew the metal, it grew it in 3, but all of those are just old cases with one more dose. In 6 that grew an oxide or a nitride, it grew no metal, but nothing else either. For 7 precursors, its temperatures of decomposition were a mean 219 K from the published ones (42% of the absolute temperature; +162 K with its sign), or 120 K (23%; +40 K) if their carbon can become graphite, against 85 K for guessing their median. Many of the published ones are only upper bounds, and one is disputed. On the old cases, which are no test of the changes, it grew the metal in 19 of the 24 that did (RPBE in 4, and rev-vdW-DF2 in 2 if every adsorbate crowds every other), and wrongly in 3 of the 11 that didn't. It was off by 78 K (16%; +58 K) in 18 lowest reported temperatures of growth, against 47 K for guessing, and by 267 K (50%; +255 K) in 8 of decomposition, or 126 K (24%; +37 K) with graphite, against 86 K. Temperatures outside 50 to 650 °C count as those ends, and without graphite 9 of the 15 precursors didn't decompose below 650 °C. Most of the processes that grew the metal burn the ligands of Ru, Rh or Ir, and none confirms the model's growth from a chloride, or of a silicide or an aluminide. The model also missed our pass mark on published processes for Co, Cu, Ni, Pt, W and four nitrides, with no silicide or aluminide among them. They were listed beforehand, but the model was then changed after runs on closely related cycles, and a few weren't calculated. In rev-vdW-DF2 it grew the metal in 13 of 15 that did (7 if every adsorbate crowds every other, and 4 in RPBE), though two of those were only a Cu precursor's own decomposition. The count stayed at 13 until more of nitrogen's steps were added, which made it 14, but that came after these results had been seen, so the gain is no test. It grew the metal in just 2 of 12 more that had been set aside as poorer tests. It grew a conducting nitride in 2 of 10 that did, and only from 450 °C. Of 28 that gave an oxide, another nitride or nothing, it wrongly grew the conductor in 11 (4 with that crowding), and nothing in 14. With O₂ or O₃ as the only co-reactant, all 12 processes of Co, Cu, Ni and W really gave oxides, but it gave the metal in 7. It was off by a mean 122 K (23% of the absolute temperature; +89 K with its sign) in 11 lowest reported temperatures of growth, most of all on the nitrides, against 79 K for guessing their median. In 11 temperatures of decomposition, many only bounds and none on Cu or Ni, it was off by 264 K (51%; +264 K), or 135 K (26%; +84 K) with graphite, against 66 K. Those figures count as 650 °C the 2 that didn't grow below that, and the 7 that didn't decompose (1 with graphite)."], "members": [{"member": "Rh(100)", "note": "None up to 923 K in RPBE. With shared crowding, 848 K. The cycles already deposit from 423 K in optB88-vdW (solid C), and only the favouring of that solid keeps this from counting. How much of it would form wasn't calculated. At 325 °C rev-vdW-DF2 favours solid C after Rh(acac)3, by 0.66 eV an atom. The model keeps such atoms on top, for another dose to remove, so a real film may be less pure, or that solid. The precursor's carbon has no sink in the model's main runs, so any that stays shuts the face, and limits the growth by assumption. A lack of deposition by the precursor alone, or a window's upper end, is therefore no sign that it's stable. In the other limit, if its carbon can also become graphite with no barrier, which may be too easy, the precursor alone first goes on depositing at 225 °C in rev-vdW-DF2. Only bare C atoms and chains become graphite, so any other fragments can jam the face, and delay that by over 100 K. Near or below the simulated amounts of O*, DFT's layers rebuild the face or react, so their saturation is unsure, and a real face may go on reacting.", "rev-vdW-DF2": 498.0, "r²SCAN+rVV10": 523.0, "optB88-vdW": 473.0}, {"member": "Rh(111)", "note": "None up to 923 K in RPBE. With shared crowding, none. The cycles already deposit from 498 K in rev-vdW-DF2 (solid C), 523 K in r²SCAN+rVV10 (solid C) and 498 K in optB88-vdW (solid C), and only the favouring of that solid keeps this from counting. How much of it would form wasn't calculated. At 350 °C rev-vdW-DF2 favours solid C after Rh(acac)3, by 0.85 eV an atom. The model keeps such atoms on top, for another dose to remove, so a real film may be less pure, or that solid. The precursor's carbon has no sink in the model's main runs, so any that stays shuts the face, and limits the growth by assumption. A lack of deposition by the precursor alone, or a window's upper end, is therefore no sign that it's stable. In the other limit, if its carbon can also become graphite with no barrier, which may be too easy, the precursor alone first goes on depositing at 225 °C in rev-vdW-DF2. Only bare C atoms and chains become graphite, so any other fragments can jam the face, and delay that by over 100 K.", "rev-vdW-DF2": 548.0, "r²SCAN+rVV10": 598.0, "optB88-vdW": 548.0}, {"member": "Rh(211)", "note": "None up to 923 K in RPBE. With shared crowding, 498 K. The cycles already deposit from 373 K in rev-vdW-DF2 (solid C), and only the favouring of that solid keeps this from counting. How much of it would form wasn't calculated. At 275 °C rev-vdW-DF2 favours solid C after Rh(acac)3, by 0.69 eV an atom. The model keeps such atoms on top, for another dose to remove, so a real film may be less pure, or that solid. In the model all sites are alike, and each fragment and top has the best place that was found, so on this face every site can act as the step's edge, and the terraces have no paths of their own. The precursor's carbon has no sink in the model's main runs, so any that stays shuts the face, and limits the growth by assumption. A lack of deposition by the precursor alone, or a window's upper end, is therefore no sign that it's stable. In the other limit, if its carbon can also become graphite with no barrier, which may be too easy, the precursor alone first goes on depositing at 200 °C in rev-vdW-DF2. Only bare C atoms and chains become graphite, so any other fragments can jam the face, and delay that by over 100 K. Near or below the simulated amounts of C*, DFT's layers rebuild the face or react, so their saturation is unsure, and a real face may go on reacting.", "rev-vdW-DF2": 398.0, "r²SCAN+rVV10": 423.0, "optB88-vdW": 398.0}], "agreement": {"margin": 25.0, "all methods": {"on_each_member's_sign": {"agree": 3, "disagree": 0}, "on_each_pair's_order": {"agree": 3, "disagree": 0}}, "r²SCAN+rVV10 against rev-vdW-DF2": {"on_each_member's_sign": {"agree": 3, "disagree": 0}, "on_each_pair's_order": {"agree": 3, "disagree": 0}, "mean_difference": 33.3, "mean_absolute_difference_as_percent_of_the_mean_size": 6.9, "mean_absolute_difference_in_changes_between_members_as_percent_of_their_mean_size": 16.7}, "optB88-vdW against rev-vdW-DF2": {"on_each_member's_sign": {"agree": 3, "disagree": 0}, "on_each_pair's_order": {"agree": 3, "disagree": 0}, "mean_difference": -8.33, "mean_absolute_difference_as_percent_of_the_mean_size": 1.7, "mean_absolute_difference_in_changes_between_members_as_percent_of_their_mean_size": 16.7}}}, {"quantity": "the lowest temperature at which one dose of the precursor by itself leaves a C atom a nm² in broken ligands, in K", "methods_and_checks": ["Our own mean-field simulations of thermal ALD on one face of the film, every 25 °C from 50 to 650 °C, with rate constants from plane-wave DFT: rev-vdW-DF2's structures and vibrations, and each functional's single points. Doses are 10 Pa of the precursor for 2 s and 100 Pa of each co-reactant for 10 s. optB88-vdW is close kin to rev-vdW-DF2, and RPBE has no dispersion, which can give a molecule a false barrier to landing. The model has only the film's own surface and buries free carbon only where a quantity says so, so it can miss the decomposition that ends a real window. It assumes that by-products never return, so that an uphill cycle can run, that a dose of Si or B limits itself, and that just one layer of a compound film can react in a cycle, and mixes freely. It also assumes that H and a co-reactant's own species don't crowd the precursor's, though in DFT's layers they do. Many windows rest on that, so a note gives rev-vdW-DF2's value with shared crowding where it differs. Each cycle has its own list of steps, whose choice can change a carbon-bearing precursor's growth hundreds of times, and decide whether there is any. A full layer can jam, since a step's products need their whole size in it, which can give a false lack of growth. Growth can be very sensitive to those sizes: making one residue 7% smaller cut one cycle's a hundredfold, and giving fragments that differ only in H their own sizes, in place of one, moved some onsets by over 200 K, in several functionals alike. Growth counts as the film's where it's near its composition, the precursor doesn't go on depositing with its residues, and no one foreign solid stays favoured, with over one atom a nm² of its foreign elements on the face, through all the doses (in unlimited growth, the precursor's) of the last cycle, or of most of the last ones where they swing. One usually is after some dose, so a real film may be impure. Growth doesn't count as self-limited where a longer dose of the precursor, or of a co-reactant with Al or Zn, was found to raise the deposit steeply, to several layers. All four functionals put every checked deposition from a halide, a carbonyl or RuO4 too far uphill, by about half of its enthalpy's mean size, so a lack of growth, or etching, may be false even where they agree. This model missed our pass mark against published processes (70% of each outcome right, and temperatures within 50 K, better than guessing their median and 75% in order). So did an earlier version, whose cases guided its changes. It ran at its own doses, on flat faces, and is fitted to no case, but wasn't built blind to any. Growth counted, self-limited or not, at any temperature that the paper tried, unless one foreign solid stayed favoured. The figures are rev-vdW-DF2's. Its new cases are too few for a pass. Of 6 processes that grew the metal, it grew it in 3, but all of those are just old cases with one more dose. In 6 that grew an oxide or a nitride, it grew no metal, but nothing else either. For 7 precursors, its temperatures of decomposition were a mean 219 K from the published ones (42% of the absolute temperature; +162 K with its sign), or 120 K (23%; +40 K) if their carbon can become graphite, against 85 K for guessing their median. Many of the published ones are only upper bounds, and one is disputed. On the old cases, which are no test of the changes, it grew the metal in 19 of the 24 that did (RPBE in 4, and rev-vdW-DF2 in 2 if every adsorbate crowds every other), and wrongly in 3 of the 11 that didn't. It was off by 78 K (16%; +58 K) in 18 lowest reported temperatures of growth, against 47 K for guessing, and by 267 K (50%; +255 K) in 8 of decomposition, or 126 K (24%; +37 K) with graphite, against 86 K. Temperatures outside 50 to 650 °C count as those ends, and without graphite 9 of the 15 precursors didn't decompose below 650 °C. Most of the processes that grew the metal burn the ligands of Ru, Rh or Ir, and none confirms the model's growth from a chloride, or of a silicide or an aluminide. The model also missed our pass mark on published processes for Co, Cu, Ni, Pt, W and four nitrides, with no silicide or aluminide among them. They were listed beforehand, but the model was then changed after runs on closely related cycles, and a few weren't calculated. In rev-vdW-DF2 it grew the metal in 13 of 15 that did (7 if every adsorbate crowds every other, and 4 in RPBE), though two of those were only a Cu precursor's own decomposition. The count stayed at 13 until more of nitrogen's steps were added, which made it 14, but that came after these results had been seen, so the gain is no test. It grew the metal in just 2 of 12 more that had been set aside as poorer tests. It grew a conducting nitride in 2 of 10 that did, and only from 450 °C. Of 28 that gave an oxide, another nitride or nothing, it wrongly grew the conductor in 11 (4 with that crowding), and nothing in 14. With O₂ or O₃ as the only co-reactant, all 12 processes of Co, Cu, Ni and W really gave oxides, but it gave the metal in 7. It was off by a mean 122 K (23% of the absolute temperature; +89 K with its sign) in 11 lowest reported temperatures of growth, most of all on the nitrides, against 79 K for guessing their median. In 11 temperatures of decomposition, many only bounds and none on Cu or Ni, it was off by 264 K (51%; +264 K), or 135 K (26%; +84 K) with graphite, against 66 K. Those figures count as 650 °C the 2 that didn't grow below that, and the 7 that didn't decompose (1 with graphite)."], "members": [{"member": "Rh(100)", "note": "None up to 923 K in RPBE. Perhaps lower in rev-vdW-DF2, r²SCAN+rVV10 and optB88-vdW. The precursor's carbon has no sink in the model's main runs, so any that stays shuts the face, and limits the growth by assumption. A lack of deposition by the precursor alone, or a window's upper end, is therefore no sign that it's stable. In the other limit, if its carbon can also become graphite with no barrier, which may be too easy, the precursor alone first goes on depositing at 225 °C in rev-vdW-DF2. Only bare C atoms and chains become graphite, so any other fragments can jam the face, and delay that by over 100 K. Near or below the simulated amounts of O*, DFT's layers rebuild the face or react, so their saturation is unsure, and a real face may go on reacting.", "rev-vdW-DF2": 323.0, "r²SCAN+rVV10": 323.0, "optB88-vdW": 323.0}, {"member": "Rh(111)", "note": "None up to 923 K in RPBE. Perhaps lower in rev-vdW-DF2, r²SCAN+rVV10 and optB88-vdW. The precursor's carbon has no sink in the model's main runs, so any that stays shuts the face, and limits the growth by assumption. A lack of deposition by the precursor alone, or a window's upper end, is therefore no sign that it's stable. In the other limit, if its carbon can also become graphite with no barrier, which may be too easy, the precursor alone first goes on depositing at 225 °C in rev-vdW-DF2. Only bare C atoms and chains become graphite, so any other fragments can jam the face, and delay that by over 100 K.", "rev-vdW-DF2": 323.0, "r²SCAN+rVV10": 323.0, "optB88-vdW": 323.0}, {"member": "Rh(211)", "note": "None up to 923 K in RPBE. Perhaps lower in rev-vdW-DF2, r²SCAN+rVV10 and optB88-vdW. In the model all sites are alike, and each fragment and top has the best place that was found, so on this face every site can act as the step's edge, and the terraces have no paths of their own. The precursor's carbon has no sink in the model's main runs, so any that stays shuts the face, and limits the growth by assumption. A lack of deposition by the precursor alone, or a window's upper end, is therefore no sign that it's stable. In the other limit, if its carbon can also become graphite with no barrier, which may be too easy, the precursor alone first goes on depositing at 200 °C in rev-vdW-DF2. Only bare C atoms and chains become graphite, so any other fragments can jam the face, and delay that by over 100 K. Near or below the simulated amounts of C*, DFT's layers rebuild the face or react, so their saturation is unsure, and a real face may go on reacting.", "rev-vdW-DF2": 323.0, "r²SCAN+rVV10": 323.0, "optB88-vdW": 323.0}], "agreement": {"margin": 25.0, "all methods": {"on_each_member's_sign": {"agree": 3, "disagree": 0}, "on_each_pair's_order": {"agree": 0, "disagree": 0, "too_close_to_tell": 3}}, "r²SCAN+rVV10 against rev-vdW-DF2": {"on_each_member's_sign": {"agree": 3, "disagree": 0}, "on_each_pair's_order": {"agree": 0, "disagree": 0, "too_close_to_tell": 3}, "mean_difference": 0.0, "mean_absolute_difference_as_percent_of_the_mean_size": 0.0, "mean_absolute_difference_in_changes_between_members_as_percent_of_their_mean_size": null}, "optB88-vdW against rev-vdW-DF2": {"on_each_member's_sign": {"agree": 3, "disagree": 0}, "on_each_pair's_order": {"agree": 0, "disagree": 0, "too_close_to_tell": 3}, "mean_difference": 0.0, "mean_absolute_difference_as_percent_of_the_mean_size": 0.0, "mean_absolute_difference_in_changes_between_members_as_percent_of_their_mean_size": null}}}, {"quantity": "the lowest temperature at which the precursor by itself goes on depositing if its carbon can also become graphite with no barrier, in K", "methods_and_checks": ["Our own mean-field simulations of thermal ALD on one face of the film, every 25 °C from 50 to 650 °C, with rate constants from plane-wave DFT: rev-vdW-DF2's structures and vibrations, and each functional's single points. Doses are 10 Pa of the precursor for 2 s and 100 Pa of each co-reactant for 10 s. optB88-vdW is close kin to rev-vdW-DF2, and RPBE has no dispersion, which can give a molecule a false barrier to landing. The model has only the film's own surface and buries free carbon only where a quantity says so, so it can miss the decomposition that ends a real window. It assumes that by-products never return, so that an uphill cycle can run, that a dose of Si or B limits itself, and that just one layer of a compound film can react in a cycle, and mixes freely. It also assumes that H and a co-reactant's own species don't crowd the precursor's, though in DFT's layers they do. Many windows rest on that, so a note gives rev-vdW-DF2's value with shared crowding where it differs. Each cycle has its own list of steps, whose choice can change a carbon-bearing precursor's growth hundreds of times, and decide whether there is any. A full layer can jam, since a step's products need their whole size in it, which can give a false lack of growth. Growth can be very sensitive to those sizes: making one residue 7% smaller cut one cycle's a hundredfold, and giving fragments that differ only in H their own sizes, in place of one, moved some onsets by over 200 K, in several functionals alike. Growth counts as the film's where it's near its composition, the precursor doesn't go on depositing with its residues, and no one foreign solid stays favoured, with over one atom a nm² of its foreign elements on the face, through all the doses (in unlimited growth, the precursor's) of the last cycle, or of most of the last ones where they swing. One usually is after some dose, so a real film may be impure. Growth doesn't count as self-limited where a longer dose of the precursor, or of a co-reactant with Al or Zn, was found to raise the deposit steeply, to several layers. All four functionals put every checked deposition from a halide, a carbonyl or RuO4 too far uphill, by about half of its enthalpy's mean size, so a lack of growth, or etching, may be false even where they agree. This model missed our pass mark against published processes (70% of each outcome right, and temperatures within 50 K, better than guessing their median and 75% in order). So did an earlier version, whose cases guided its changes. It ran at its own doses, on flat faces, and is fitted to no case, but wasn't built blind to any. Growth counted, self-limited or not, at any temperature that the paper tried, unless one foreign solid stayed favoured. The figures are rev-vdW-DF2's. Its new cases are too few for a pass. Of 6 processes that grew the metal, it grew it in 3, but all of those are just old cases with one more dose. In 6 that grew an oxide or a nitride, it grew no metal, but nothing else either. For 7 precursors, its temperatures of decomposition were a mean 219 K from the published ones (42% of the absolute temperature; +162 K with its sign), or 120 K (23%; +40 K) if their carbon can become graphite, against 85 K for guessing their median. Many of the published ones are only upper bounds, and one is disputed. On the old cases, which are no test of the changes, it grew the metal in 19 of the 24 that did (RPBE in 4, and rev-vdW-DF2 in 2 if every adsorbate crowds every other), and wrongly in 3 of the 11 that didn't. It was off by 78 K (16%; +58 K) in 18 lowest reported temperatures of growth, against 47 K for guessing, and by 267 K (50%; +255 K) in 8 of decomposition, or 126 K (24%; +37 K) with graphite, against 86 K. Temperatures outside 50 to 650 °C count as those ends, and without graphite 9 of the 15 precursors didn't decompose below 650 °C. Most of the processes that grew the metal burn the ligands of Ru, Rh or Ir, and none confirms the model's growth from a chloride, or of a silicide or an aluminide. The model also missed our pass mark on published processes for Co, Cu, Ni, Pt, W and four nitrides, with no silicide or aluminide among them. They were listed beforehand, but the model was then changed after runs on closely related cycles, and a few weren't calculated. In rev-vdW-DF2 it grew the metal in 13 of 15 that did (7 if every adsorbate crowds every other, and 4 in RPBE), though two of those were only a Cu precursor's own decomposition. The count stayed at 13 until more of nitrogen's steps were added, which made it 14, but that came after these results had been seen, so the gain is no test. It grew the metal in just 2 of 12 more that had been set aside as poorer tests. It grew a conducting nitride in 2 of 10 that did, and only from 450 °C. Of 28 that gave an oxide, another nitride or nothing, it wrongly grew the conductor in 11 (4 with that crowding), and nothing in 14. With O₂ or O₃ as the only co-reactant, all 12 processes of Co, Cu, Ni and W really gave oxides, but it gave the metal in 7. It was off by a mean 122 K (23% of the absolute temperature; +89 K with its sign) in 11 lowest reported temperatures of growth, most of all on the nitrides, against 79 K for guessing their median. In 11 temperatures of decomposition, many only bounds and none on Cu or Ni, it was off by 264 K (51%; +264 K), or 135 K (26%; +84 K) with graphite, against 66 K. Those figures count as 650 °C the 2 that didn't grow below that, and the 7 that didn't decompose (1 with graphite)."], "members": [{"member": "Rh(100)", "note": "No temperature can be given in RPBE. The precursor's carbon has no sink in the model's main runs, so any that stays shuts the face, and limits the growth by assumption. A lack of deposition by the precursor alone, or a window's upper end, is therefore no sign that it's stable. In the other limit, if its carbon can also become graphite with no barrier, which may be too easy, the precursor alone first goes on depositing at 225 °C in rev-vdW-DF2. Only bare C atoms and chains become graphite, so any other fragments can jam the face, and delay that by over 100 K. Near or below the simulated amounts of O*, DFT's layers rebuild the face or react, so their saturation is unsure, and a real face may go on reacting.", "rev-vdW-DF2": 498.0, "r²SCAN+rVV10": 523.0, "optB88-vdW": 473.0}, {"member": "Rh(111)", "note": "No temperature can be given in RPBE. The precursor's carbon has no sink in the model's main runs, so any that stays shuts the face, and limits the growth by assumption. A lack of deposition by the precursor alone, or a window's upper end, is therefore no sign that it's stable. In the other limit, if its carbon can also become graphite with no barrier, which may be too easy, the precursor alone first goes on depositing at 225 °C in rev-vdW-DF2. Only bare C atoms and chains become graphite, so any other fragments can jam the face, and delay that by over 100 K.", "rev-vdW-DF2": 498.0, "r²SCAN+rVV10": 498.0, "optB88-vdW": 473.0}, {"member": "Rh(211)", "note": "No temperature can be given in RPBE. In the model all sites are alike, and each fragment and top has the best place that was found, so on this face every site can act as the step's edge, and the terraces have no paths of their own. The precursor's carbon has no sink in the model's main runs, so any that stays shuts the face, and limits the growth by assumption. A lack of deposition by the precursor alone, or a window's upper end, is therefore no sign that it's stable. In the other limit, if its carbon can also become graphite with no barrier, which may be too easy, the precursor alone first goes on depositing at 200 °C in rev-vdW-DF2. Only bare C atoms and chains become graphite, so any other fragments can jam the face, and delay that by over 100 K. Near or below the simulated amounts of C*, DFT's layers rebuild the face or react, so their saturation is unsure, and a real face may go on reacting.", "rev-vdW-DF2": 473.0, "r²SCAN+rVV10": 523.0, "optB88-vdW": 473.0}], "agreement": {"margin": 25.0, "all methods": {"on_each_member's_sign": {"agree": 3, "disagree": 0}, "on_each_pair's_order": {"agree": 0, "disagree": 0, "too_close_to_tell": 3}}, "r²SCAN+rVV10 against rev-vdW-DF2": {"on_each_member's_sign": {"agree": 3, "disagree": 0}, "on_each_pair's_order": {"agree": 0, "disagree": 0, "too_close_to_tell": 3}, "mean_difference": 25.0, "mean_absolute_difference_as_percent_of_the_mean_size": 5.1, "mean_absolute_difference_in_changes_between_members_as_percent_of_their_mean_size": null}, "optB88-vdW against rev-vdW-DF2": {"on_each_member's_sign": {"agree": 3, "disagree": 0}, "on_each_pair's_order": {"agree": 0, "disagree": 0, "too_close_to_tell": 3}, "mean_difference": -16.7, "mean_absolute_difference_as_percent_of_the_mean_size": 3.4, "mean_absolute_difference_in_changes_between_members_as_percent_of_their_mean_size": null}}}, {"quantity": "the width of the film's window of self-limited growth up to 400 °C, in K (25 for each temperature in it)", "methods_and_checks": ["Our own mean-field simulations of thermal ALD on one face of the film, every 25 °C from 50 to 650 °C, with rate constants from plane-wave DFT: rev-vdW-DF2's structures and vibrations, and each functional's single points. Doses are 10 Pa of the precursor for 2 s and 100 Pa of each co-reactant for 10 s. optB88-vdW is close kin to rev-vdW-DF2, and RPBE has no dispersion, which can give a molecule a false barrier to landing. The model has only the film's own surface and buries free carbon only where a quantity says so, so it can miss the decomposition that ends a real window. It assumes that by-products never return, so that an uphill cycle can run, that a dose of Si or B limits itself, and that just one layer of a compound film can react in a cycle, and mixes freely. It also assumes that H and a co-reactant's own species don't crowd the precursor's, though in DFT's layers they do. Many windows rest on that, so a note gives rev-vdW-DF2's value with shared crowding where it differs. Each cycle has its own list of steps, whose choice can change a carbon-bearing precursor's growth hundreds of times, and decide whether there is any. A full layer can jam, since a step's products need their whole size in it, which can give a false lack of growth. Growth can be very sensitive to those sizes: making one residue 7% smaller cut one cycle's a hundredfold, and giving fragments that differ only in H their own sizes, in place of one, moved some onsets by over 200 K, in several functionals alike. Growth counts as the film's where it's near its composition, the precursor doesn't go on depositing with its residues, and no one foreign solid stays favoured, with over one atom a nm² of its foreign elements on the face, through all the doses (in unlimited growth, the precursor's) of the last cycle, or of most of the last ones where they swing. One usually is after some dose, so a real film may be impure. Growth doesn't count as self-limited where a longer dose of the precursor, or of a co-reactant with Al or Zn, was found to raise the deposit steeply, to several layers. All four functionals put every checked deposition from a halide, a carbonyl or RuO4 too far uphill, by about half of its enthalpy's mean size, so a lack of growth, or etching, may be false even where they agree. This model missed our pass mark against published processes (70% of each outcome right, and temperatures within 50 K, better than guessing their median and 75% in order). So did an earlier version, whose cases guided its changes. It ran at its own doses, on flat faces, and is fitted to no case, but wasn't built blind to any. Growth counted, self-limited or not, at any temperature that the paper tried, unless one foreign solid stayed favoured. The figures are rev-vdW-DF2's. Its new cases are too few for a pass. Of 6 processes that grew the metal, it grew it in 3, but all of those are just old cases with one more dose. In 6 that grew an oxide or a nitride, it grew no metal, but nothing else either. For 7 precursors, its temperatures of decomposition were a mean 219 K from the published ones (42% of the absolute temperature; +162 K with its sign), or 120 K (23%; +40 K) if their carbon can become graphite, against 85 K for guessing their median. Many of the published ones are only upper bounds, and one is disputed. On the old cases, which are no test of the changes, it grew the metal in 19 of the 24 that did (RPBE in 4, and rev-vdW-DF2 in 2 if every adsorbate crowds every other), and wrongly in 3 of the 11 that didn't. It was off by 78 K (16%; +58 K) in 18 lowest reported temperatures of growth, against 47 K for guessing, and by 267 K (50%; +255 K) in 8 of decomposition, or 126 K (24%; +37 K) with graphite, against 86 K. Temperatures outside 50 to 650 °C count as those ends, and without graphite 9 of the 15 precursors didn't decompose below 650 °C. Most of the processes that grew the metal burn the ligands of Ru, Rh or Ir, and none confirms the model's growth from a chloride, or of a silicide or an aluminide. The model also missed our pass mark on published processes for Co, Cu, Ni, Pt, W and four nitrides, with no silicide or aluminide among them. They were listed beforehand, but the model was then changed after runs on closely related cycles, and a few weren't calculated. In rev-vdW-DF2 it grew the metal in 13 of 15 that did (7 if every adsorbate crowds every other, and 4 in RPBE), though two of those were only a Cu precursor's own decomposition. The count stayed at 13 until more of nitrogen's steps were added, which made it 14, but that came after these results had been seen, so the gain is no test. It grew the metal in just 2 of 12 more that had been set aside as poorer tests. It grew a conducting nitride in 2 of 10 that did, and only from 450 °C. Of 28 that gave an oxide, another nitride or nothing, it wrongly grew the conductor in 11 (4 with that crowding), and nothing in 14. With O₂ or O₃ as the only co-reactant, all 12 processes of Co, Cu, Ni and W really gave oxides, but it gave the metal in 7. It was off by a mean 122 K (23% of the absolute temperature; +89 K with its sign) in 11 lowest reported temperatures of growth, most of all on the nitrides, against 79 K for guessing their median. In 11 temperatures of decomposition, many only bounds and none on Cu or Ni, it was off by 264 K (51%; +264 K), or 135 K (26%; +84 K) with graphite, against 66 K. Those figures count as 650 °C the 2 that didn't grow below that, and the 7 that didn't decompose (1 with graphite)."], "members": [{"member": "Rh(100)", "note": "With shared crowding, 0 K. The precursor's own deposition leaves 0 K of rev-vdW-DF2's window if its carbon can also become graphite with no barrier. At 325 °C rev-vdW-DF2 favours solid C after Rh(acac)3, by 0.66 eV an atom. The model keeps such atoms on top, for another dose to remove, so a real film may be less pure, or that solid. The precursor's carbon has no sink in the model's main runs, so any that stays shuts the face, and limits the growth by assumption. A lack of deposition by the precursor alone, or a window's upper end, is therefore no sign that it's stable. In the other limit, if its carbon can also become graphite with no barrier, which may be too easy, the precursor alone first goes on depositing at 225 °C in rev-vdW-DF2. Only bare C atoms and chains become graphite, so any other fragments can jam the face, and delay that by over 100 K. Near or below the simulated amounts of O*, DFT's layers rebuild the face or react, so their saturation is unsure, and a real face may go on reacting.", "rev-vdW-DF2": 200.0, "r²SCAN+rVV10": 175.0, "optB88-vdW": 225.0, "RPBE": 0.0}, {"member": "Rh(111)", "note": "With shared crowding, 0 K. The precursor's own deposition leaves 0 K of rev-vdW-DF2's window if its carbon can also become graphite with no barrier. At 350 °C rev-vdW-DF2 favours solid C after Rh(acac)3, by 0.85 eV an atom. The model keeps such atoms on top, for another dose to remove, so a real film may be less pure, or that solid. The precursor's carbon has no sink in the model's main runs, so any that stays shuts the face, and limits the growth by assumption. A lack of deposition by the precursor alone, or a window's upper end, is therefore no sign that it's stable. In the other limit, if its carbon can also become graphite with no barrier, which may be too easy, the precursor alone first goes on depositing at 225 °C in rev-vdW-DF2. Only bare C atoms and chains become graphite, so any other fragments can jam the face, and delay that by over 100 K.", "rev-vdW-DF2": 150.0, "r²SCAN+rVV10": 100.0, "optB88-vdW": 150.0, "RPBE": 0.0}, {"member": "Rh(211)", "note": "With shared crowding, 50 K. The precursor's own deposition leaves 75 K of rev-vdW-DF2's window if its carbon can also become graphite with no barrier. At 275 °C rev-vdW-DF2 favours solid C after Rh(acac)3, by 0.69 eV an atom. The model keeps such atoms on top, for another dose to remove, so a real film may be less pure, or that solid. In the model all sites are alike, and each fragment and top has the best place that was found, so on this face every site can act as the step's edge, and the terraces have no paths of their own. The precursor's carbon has no sink in the model's main runs, so any that stays shuts the face, and limits the growth by assumption. A lack of deposition by the precursor alone, or a window's upper end, is therefore no sign that it's stable. In the other limit, if its carbon can also become graphite with no barrier, which may be too easy, the precursor alone first goes on depositing at 200 °C in rev-vdW-DF2. Only bare C atoms and chains become graphite, so any other fragments can jam the face, and delay that by over 100 K. Near or below the simulated amounts of C*, DFT's layers rebuild the face or react, so their saturation is unsure, and a real face may go on reacting.", "rev-vdW-DF2": 300.0, "r²SCAN+rVV10": 275.0, "optB88-vdW": 300.0, "RPBE": 0.0}], "agreement": {"margin": 25.0, "all methods but RPBE": {"on_each_member's_sign": {"agree": 3, "disagree": 0}, "on_each_pair's_order": {"agree": 3, "disagree": 0}}, "all methods": {"on_each_member's_sign": {"agree": 0, "disagree": 0, "too_close_to_tell": 3}, "on_each_pair's_order": {"agree": 0, "disagree": 0, "too_close_to_tell": 3}}, "r²SCAN+rVV10 against rev-vdW-DF2": {"on_each_member's_sign": {"agree": 3, "disagree": 0}, "on_each_pair's_order": {"agree": 3, "disagree": 0}, "mean_difference": -33.3, "mean_absolute_difference_as_percent_of_the_mean_size": 15.4, "mean_absolute_difference_in_changes_between_members_as_percent_of_their_mean_size": 16.7}, "optB88-vdW against rev-vdW-DF2": {"on_each_member's_sign": {"agree": 3, "disagree": 0}, "on_each_pair's_order": {"agree": 3, "disagree": 0}, "mean_difference": 8.33, "mean_absolute_difference_as_percent_of_the_mean_size": 3.8, "mean_absolute_difference_in_changes_between_members_as_percent_of_their_mean_size": 16.7}, "RPBE against rev-vdW-DF2": {"on_each_member's_sign": {"agree": 0, "disagree": 0, "too_close_to_tell": 3}, "on_each_pair's_order": {"agree": 0, "disagree": 0, "too_close_to_tell": 3}, "mean_difference": -217.0, "mean_absolute_difference_as_percent_of_the_mean_size": 100.0, "mean_absolute_difference_in_changes_between_members_as_percent_of_their_mean_size": 100.0}}}]}